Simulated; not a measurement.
{"material": "Pm-3m SrTiO₃(100) on I-42m Cu₂CdSnS₄(001)", "family": "junctions of semiconductors and insulators", "design": {"substrate": "Cu2CdSnS4", "film": "SrTiO3", "fit": 1}, "method": "One abrupt interface between two stoichiometric slabs in vacuum, at 0 K, with the film strained to the substrate. Indices are on the axes of each space group's standard setting. Each crystal was relaxed beforehand in r²SCAN+rVV10 in VASP. The learned potential PET-MAD ranked its faces and endings, and with D3 chose the arrangement, and but for magnetic metals and some other magnets set the film's thinning and inner displacements and each slab's far face, which DFT holds as they are. r²SCAN+rVV10 in our DFT code (PAW, 480 eV, dipole correction) relaxed up to 6 Å on each side of the interface, and the same atoms of each slab alone, for up to three pairs of endings. The values are those of the pair with the highest work of separation less the cost of its two cuts, which is the potential's less what the bare slabs gain in DFT. Band edges are those of the unstrained bulk crystals in HSE06, plus any spin–orbit shift from r²SCAN in VASP, lined up by the atoms' potentials in each slab's middle, and followed to the interface along any field there.", "check_against_measurements": {"summary": "The valence offsets were compared with published measurements on 103 pairs, whatever face was measured, and the conduction offsets on 40, many of them derived from measured gaps. They were 0.91 and 0.93 eV off (root mean square). Half of the valence offsets were within 0.38 eV, but 19 missed by over 1 eV, and the worst by 3.9 eV. Sorted afterwards, those with a face that is said to be made neutral by a partly filled plane, or with a warning of a field, did no better than predicting no change, and those with a gap of over 6 eV were about 1.2 eV off. The work and the dipole are unchecked. About a fifth of the library was added after this comparison: most of its magnets, ordered alloys and semimetals, every crystal of over 24 atoms, and those with Pr, Nd or a noble gas.", "properties": {"valence offset": {"bar": "missed, with a mean error in a change of 0.92 eV, against a bar of 0.35 and 1.76 for predicting no change", "least_change_taken_as_resolved": "0.95 eV"}, "conduction offset": {"bar": "missed, with a mean error in a change of 0.70 eV, against a bar of 0.35 and 1.42 for predicting no change", "least_change_taken_as_resolved": "0.95 eV"}}}, "warnings": ["Nothing tests how far the two crystals would react in time, or whether this interface could be grown. Other faces, endings or oxygen contents can give very different values."], "caution": "Some of these results are doubtful; see the notes after them.", "substrate": {"formula": "Cu2CdSnS4", "space_group": "I-42m", "lattice_lengths_A": [5.559, 5.559, 10.857], "face": "(001)", "cells_in_the_ending": 1, "outer_planes_before_relaxing": "Cu, S₂ at 1.2 Å, CdSn at 2.7 Å (the cut goes through a plane of Cu₂, and leaves it partly filled, with Cu)", "on_the_relaxed_bare_face": "each element's outermost atom lies at a depth of 0.0 Å for Cu, 0.1 Å for S, 1.6 Å for Cd and 1.6 Å for Sn", "hse06_gap_eV": 1.07, "r2scan_rvv10_gap_without_spin_orbit_coupling_eV": 0.29, "spin_orbit_coupling_included": true, "bare_ionisation_energy_eV": 5.59, "bare_electron_affinity_eV": 4.52}, "film": {"formula": "SrTiO3", "space_group": "Pm-3m", "lattice_lengths_A": [3.902, 3.902, 3.902], "face": "(100)", "cells_in_the_ending": 1, "outer_planes_before_relaxing": "TiO₂, SrO at 2.0 Å", "on_the_relaxed_bare_face": "each element's outermost atom lies at a depth of 0.0 Å for O, 0.1 Å for Ti and 1.8 Å for Sr", "note": "The lattice lengths are the unstrained crystal's, and the bare levels the strained film's.", "hse06_gap_eV": 3.34, "r2scan_rvv10_gap_without_spin_orbit_coupling_eV": 2.27, "spin_orbit_coupling_included": true, "bare_ionisation_energy_eV": 7.14, "bare_electron_affinity_eV": 3.8}, "fit": "2 cells of SrTiO₃(100) on 1 of Cu₂CdSnS₄(001), with [01-1] along [100], in 30.9 Å² and 90 atoms; the film is strained by +0.7% and +0.7% in the plane and −0.2% along its normal", "values": {"valence_offset_eV": -1.46, "conduction_offset_eV": 0.81, "work_of_separation_J_per_m2": 0.88, "shortest_distance_across_A": 1.93, "interface_dipole_eV": 0.09, "alignment": "straddling (type I), with the lower conduction edge in Cu₂CdSnS₄ and the higher valence edge in Cu₂CdSnS₄"}, "standard_errors": {}, "definitions": {"valence_offset_eV": "The film's valence edge less the substrate's.", "conduction_offset_eV": "The film's conduction edge less the substrate's.", "work_of_separation_J_per_m2": "The energy to part the interface into two relaxed slabs, with the film still strained.", "shortest_distance_across_A": "The shortest distance between an atom of the substrate and one of the film.", "interface_dipole_eV": "How far joining raises the film's levels against the substrate's, from where a common vacuum level puts them."}, "search": ["the learned potential PET-MAD, with D3's dispersion, relaxed 32 placings of 2 pairs of endings, and has a work of separation of 0.89 J/m² for this one", "Cu₂CdSnS₄ ends, before relaxing and in one cell of its face, in Cu, S₂ at 1.2 Å, CdSn at 2.7 Å (the cut goes through a plane of Cu₂, and leaves it partly filled, with Cu)", "SrTiO₃ ends, before relaxing and in one cell of its face, in TiO₂, SrO at 2.0 Å"], "other_endings": ["in the same DFT with SrTiO₃ ending in SrO, TiO₂ at 2.0 Å, which ranks 0.09 J/m² behind: valence offset −0.87 eV, conduction offset +1.39 eV, dipole −1.85 eV and work of separation 0.79 J/m², with a bare ionisation energy of 4.62 eV for SrTiO₃ and O–Cu nearest across (its joined cell's furthest atom, of Cu, moved 0.56 Å)"], "bonding": "shortest distance across 1.93 Å (O–Cu, the film's atom first); contacts within 1.17 times their covalent radii and 0.7 Å of both atoms' shortest: O–Cu 3.2 per nm² at 1.93 Å, Ti–S 6.5 per nm² at 2.74–2.75 Å", "structure": {"cell_A": [[5.559, 0.0, 0.0], [0.0, 5.559, 0.0], [0.0, 0.0, 60.48]], "symbols": "Cu S S Cd Sn S S Cu Cu S S Cd Sn S S Cu Cu S S Cd Sn S S Cu Cu S S Cd Sn S S Cu Cu S S Cd Sn S S Cu Sr O Ti O O Sr O Ti O O Sr O Ti O O Sr O Ti O O Sr O Ti O O Sr O Ti O O Sr O Ti O O Sr O Ti O O Sr O Ti O O Sr O Ti O O", "substrate_atoms": 40, "positions_from_the_learned_potential_A": [[0.0, 2.79, 7.79], [4.01, 1.35, 7.87], [1.57, 4.21, 7.87], [0.0, 5.56, 9.38], [2.78, 2.78, 9.41], [1.44, 1.43, 10.94], [4.13, 4.12, 10.94], [2.78, 5.55, 12.11], [0.0, 2.77, 12.11], [1.34, 4.22, 13.31], [4.22, 1.34, 13.31], [2.78, 2.78, 14.83], [5.56, 5.56, 14.83], [4.22, 4.22, 16.35], [1.34, 1.34, 16.35], [5.56, 2.78, 17.54], [2.78, 5.56, 17.54], [4.12, 1.44, 18.74], [1.44, 4.12, 18.74], [5.56, 5.56, 20.26], [2.78, 2.78, 20.26], [1.44, 1.44, 21.78], [4.12, 4.12, 21.78], [2.78, 5.56, 22.97], [5.56, 2.78, 22.97], [1.34, 4.22, 24.16], [4.22, 1.34, 24.16], [2.78, 2.78, 25.68], [5.56, 5.56, 25.68], [4.22, 4.22, 27.2], [1.34, 1.34, 27.2], [0.0, 2.78, 28.39], [2.78, 5.55, 28.4], [4.1, 1.46, 29.57], [1.44, 4.1, 29.58], [0.0, 0.02, 31.04], [2.78, 2.79, 31.13], [1.5, 1.34, 32.56], [4.09, 4.22, 32.56], [0.02, 2.79, 33.3], [1.36, 4.13, 52.46], [1.34, 1.34, 52.69], [1.36, 1.35, 50.8], [2.74, 2.73, 50.75], [5.52, 2.73, 50.75], [1.35, 4.13, 48.74], [1.34, 1.34, 48.79], [1.35, 1.34, 46.86], [2.74, 2.73, 46.86], [5.52, 2.73, 46.86], [1.35, 4.12, 44.92], [1.35, 1.34, 44.92], [1.35, 1.34, 42.97], [2.74, 2.73, 42.97], [5.52, 2.73, 42.97], [1.35, 4.12, 41.02], [1.35, 1.34, 41.02], [1.28, 1.34, 39.1], [2.72, 2.77, 39.07], [5.5, 2.68, 39.11], [1.28, 4.09, 37.08], [1.33, 1.35, 37.15], [1.3, 1.24, 35.29], [2.78, 2.77, 35.28], [5.55, 2.75, 35.25], [4.14, 1.35, 52.46], [4.12, 4.12, 52.69], [4.14, 4.13, 50.8], [5.52, 5.51, 50.75], [2.74, 5.51, 50.75], [4.13, 1.35, 48.74], [4.12, 4.12, 48.79], [4.13, 4.12, 46.86], [5.52, 5.51, 46.86], [2.74, 5.51, 46.86], [4.13, 1.34, 44.92], [4.13, 4.12, 44.92], [4.13, 4.12, 42.97], [5.52, 5.51, 42.97], [2.74, 5.51, 42.97], [4.13, 1.34, 41.02], [4.13, 4.12, 41.02], [4.06, 4.13, 39.1], [0.03, 5.46, 39.11], [2.81, 5.55, 39.08], [4.1, 1.35, 37.08], [4.2, 4.13, 37.15], [4.0, 4.1, 35.29], [0.01, 5.54, 35.2], [2.77, 5.53, 35.33]], "relaxed_positions_A": [[0.0, 2.79, 7.79], [4.01, 1.35, 7.87], [1.57, 4.21, 7.87], [0.0, 5.56, 9.38], [2.78, 2.78, 9.41], [1.44, 1.43, 10.94], [4.13, 4.12, 10.94], [2.78, 5.55, 12.11], [0.0, 2.77, 12.11], [1.34, 4.22, 13.31], [4.22, 1.34, 13.31], [2.78, 2.78, 14.83], [5.56, 5.56, 14.83], [4.22, 4.22, 16.35], [1.34, 1.34, 16.35], [5.56, 2.78, 17.54], [2.78, 5.56, 17.54], [4.12, 1.44, 18.74], [1.44, 4.12, 18.74], [5.56, 5.56, 20.26], [2.78, 2.78, 20.26], [1.44, 1.44, 21.78], [4.12, 4.12, 21.78], [2.78, 5.56, 22.97], [5.56, 2.78, 22.97], [1.34, 4.22, 24.16], [4.22, 1.34, 24.16], [2.78, 2.78, 25.68], [5.56, 5.56, 25.68], [4.22, 4.22, 27.2], [1.34, 1.34, 27.2], [0.0, 2.78, 28.38], [2.78, 5.56, 28.39], [4.11, 1.46, 29.56], [1.45, 4.1, 29.57], [0.0, 0.01, 31.04], [2.79, 2.79, 31.12], [1.49, 1.35, 32.56], [4.08, 4.22, 32.57], [0.02, 2.79, 33.33], [1.36, 4.13, 52.49], [1.34, 1.34, 52.71], [1.36, 1.35, 50.82], [2.73, 2.73, 50.77], [5.51, 2.73, 50.77], [1.35, 4.13, 48.77], [1.34, 1.34, 48.81], [1.34, 1.34, 46.89], [2.73, 2.73, 46.89], [5.51, 2.73, 46.89], [1.34, 4.12, 44.94], [1.34, 1.34, 44.94], [1.34, 1.34, 42.99], [2.73, 2.73, 42.99], [5.51, 2.73, 42.99], [1.34, 4.12, 41.04], [1.34, 1.34, 41.04], [1.28, 1.32, 39.12], [2.73, 2.77, 39.09], [5.51, 2.71, 39.13], [1.29, 4.08, 37.1], [1.32, 1.36, 37.17], [1.31, 1.23, 35.3], [2.77, 2.77, 35.3], [5.54, 2.76, 35.26], [4.14, 1.35, 52.49], [4.12, 4.12, 52.71], [4.14, 4.13, 50.82], [5.51, 5.51, 50.77], [2.73, 5.51, 50.77], [4.13, 1.35, 48.77], [4.12, 4.12, 48.81], [4.12, 4.12, 46.89], [5.51, 5.51, 46.89], [2.73, 5.51, 46.89], [4.12, 1.34, 44.94], [4.12, 4.12, 44.94], [4.12, 4.12, 42.99], [5.51, 5.51, 42.99], [2.73, 5.51, 42.99], [4.12, 1.34, 41.04], [4.12, 4.12, 41.04], [4.07, 4.11, 39.12], [0.01, 5.49, 39.13], [2.79, 5.55, 39.1], [4.11, 1.33, 37.1], [4.2, 4.14, 37.17], [4.01, 4.09, 35.31], [0.0, 5.55, 35.2], [2.76, 5.53, 35.37]], "largest_force_eV_per_A": 0.074}, "notes_on_the_results": {"known_limit": "Our DFT code often warns that a k-mesh, which is shifted off Γ, lacks the crystal's symmetry. For 107 bulk crystals with that warning, the HSE06 gaps were within 0.1 eV of VASP's. Its effect on the slabs is untested. ", "warnings": ["Cu₂CdSnS₄'s bare levels, and so the dipole, are those of its partly filled plane, and may be far from a real surface's. So may the line-up, where the crystals hardly bond."]}, "run_times": ["structure search with the learned potential PET-MAD and D3 (90 atoms): 243 s on 16 vCPUs (AMD EPYC).", "r²SCAN+rVV10 potentials and edges of a bulk crystal in our DFT code, 2 runs (5 to 8 atoms): 4 to 5 s each on 16 vCPUs (AMD EPYC).", "HSE06 band edges of a bulk crystal in our DFT code, 2 runs (5 to 8 atoms): 5 to 10 s each on 16 vCPUs (AMD EPYC, Intel Xeon).", "r²SCAN+rVV10 relaxation of a slab in our DFT code, 5 runs (40 to 90 atoms): 33 to 550 s each on 16 vCPUs (AMD EPYC, Intel Xeon).", "r²SCAN+rVV10 single point of a slab in our DFT code, 5 runs (40 to 90 atoms): 24 to 139 s each on 16 vCPUs (AMD EPYC, Intel Xeon)."]}